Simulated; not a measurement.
{"reaction": "WH2Cp2 + N2H4 → WH(NH2NH)Cp2 + H2", "what": "Protolysis in the gas: the NH2NH of N2H4 takes the place of H on W, and that leaves with its H.", "abbreviations": {"Cp": "cyclopentadienyl, C5H5"}, "about": "One reaction of two uncharged molecules in the gas. The first is a precursor for atomic layer or chemical vapour deposition, a fragment of one or the product of its earlier exchanges, and the other a co-reactant, etchant, by-product or radical that it may meet. Such reactions run where doses overlap, and are only analogues of those on a surface. The reaction was listed by rule, so the same pair may react faster in another way, and its molecules may never have been made. Each is taken as a monomer, though some, such as BH3 and many of Al's, dimerise. Formulas show which atoms are joined, and no multiple bonds.", "method": {"program": "PySCF 2.15.1, in Gaussian basis sets with density fitting. Elements beyond Kr have scalar-relativistic core potentials, and lighter ones no relativity.", "search": "The learned potential OrbMol-v2 searched each molecule's shapes, conformers and spins. It sought the path from random guesses with the bonds half made, and by drawing the free molecules together, and followed each saddle down on both sides. Isomers of one complex are taken to interconvert freely.", "structures": "The lowest few forms of each molecule and the lowest path's saddles were relaxed in ωB97X-D3(BJ), in def2-TZVP with def2-SVP on C and H. So were that path's intermediates, and the reactants' complex and the deepest one where the potential binds them by over 34 kJ/mol, in one whole spin. That functional also gave the harmonic vibrations (by finite differences), the dipoles, the Mayer bond orders and the Hirshfeld charges, whose free atoms are spherical, spin-restricted Hartree–Fock ones.", "energies": "Single points on those structures in def2-TZVPD, with no counterpoise correction. ωB97M-V is the main method, and each molecule has the spin that is lowest in it. Open shells are unrestricted, and so is a singlet saddle, pair's complex or molecule with a partly filled d shell, where ωB97X-D3(BJ) finds that lower. Those states were tested for stability only in that functional, from which the others start. The d⁰ molecules of Cr, Ru and Os were tested too, unless a doubt says otherwise, but are taken as open shells only where all four functionals prefer that by 8 kJ/mol or more, since exact exchange favours it. Other singlet molecules are restricted and untested. r²SCAN has no exact exchange, and usually puts barriers too low. Spin–orbit coupling is left out, but for the levels of free O, OH and halogen atoms, which are from separate first-order PBE0 runs in our DFT code.", "thermal_terms": "Ideal gases at 1 bar, of rigid rotors with unscaled harmonic vibrations, each in one conformer. The entropy of modes under about 100 cm⁻¹ is damped by Grimme's formula. All the methods share these terms.", "rates": "Transition-state theory from the free reactants over each saddle, with Eckart's tunnelling. That is in series with their meeting, as hard spheres 5 Å across, and with the products' parting, by detailed balance with such a meeting (or for a single product, with its falling apart at kT/h). They're forward rates, in the limit of high pressure, with any complex in a steady state. An error of 10 kJ/mol changes one eightfold at 300 °C. The shared entropies' error can be tenfold too, and isn't in the spread."}, "known_errors": ["Against measurements on small molecules, ωB97M-V missed three of our five marks. Its reaction enthalpies are off by 7 kJ/mol on average (8%) in 27 cases with no transition metal, which passed, and by 20 (24%) in 14 with one, which missed. Its 16 rates of abstraction are off threefold on average, which passed. Its 12 other rates are off twentyfold, and their changes between like cases by 106%, which missed. The worst are its only two of transition metals: Ti(NMe2)4 with NH3 is ten million times too slow, for no known reason, and Fe(CO)4 with H2, which changes spin, 20,000 times too fast. Its 20 activation energies are off by 7 kJ/mol (42%), which missed. In that order CCSD(T), which lacks that Ti case, is off by 6%, 16%, elevenfold, eightfold and 21%. Four more cases have no calculated rate. Nearly all the rates are of silanes and germanes, and none is of Mo, W, Ru, Rh or Ir, nor of an exchange between centres, a silylation, an addition to an oxo or a transfer of O.", "In 47 random cases with a rate, most of them small, a separate search from other random starts gave one over ten times higher in 1 (2%), by 300,000 times, and over ten times lower in 2.", "DFT refines only the potential's lowest saddle for a stage, unless that fails. "], "molecules": {"WH2Cp2": {"spin": "singlet", "reacting_bonds": ["W–H 1.70 Å, order 0.90"], "charges_e": ["W +0.17"], "dipole_D": 1.55, "symmetry_number": 2}, "N2H4": {"spin": "singlet", "reacting_bonds": ["H–N 1.02 Å, order 0.99"], "dipole_D": 2.04, "symmetry_number": 2}, "WH(NH2NH)Cp2": {"search": "This form is from a further search, which started from a like molecule's form. It's 6 kJ/mol under the first search's in ωB97M-V, from which the path was sought.", "spin": "singlet", "reacting_bonds": ["W–N 2.03 Å, order 1.06; summed over that group's 2 donor atoms, 1.13"], "charges_e": ["W +0.30"], "dipole_D": 2.77, "symmetry_number": 1}, "H2": {"spin": "singlet", "reacting_bonds": ["H–H 0.76 Å, order 1.00"], "dipole_D": 0.0, "symmetry_number": 2}}, "reaction_enthalpy_at_298_K_kJ_mol": {"ωB97M-V": 36.7, "PW6B95-D3(BJ)": 31.8, "PBE0-D3(BJ)": 38.6, "r²SCAN-D4": 23.7, "range": "14.9 kJ/mol, 46% of their mean size", "signs": "agree"}, "of_which_zero_point_kJ_mol": -21.1, "reaction_entropy_at_298_K_J_mol_K": -35.2, "ωB97M-V_reaction_free_energy_at_1_bar_kJ_mol": {"100 °C": 50.1, "200 °C": 53.4, "300 °C": 56.4, "400 °C": 59.1}, "paths": [{"whole_spin": "singlet", "tries": 232, "path": "The lowest found. A lower one may exist.", "stages": [{"saddle_between": "the reactants' complex and the products' complex, by descents in DFT", "imaginary_mode_cm-1": "637i", "enthalpy_over_the_free_reactants_at_298_K_kJ_mol": {"ωB97M-V": 251.4, "PW6B95-D3(BJ)": 248.5, "PBE0-D3(BJ)": 243.7, "r²SCAN-D4": 233.1, "range": "18.3 kJ/mol, 7% of their mean size", "signs": "agree"}, "of_which_zero_point_kJ_mol": -6.6, "entropy_at_298_K_J_mol_K": -164.1, "parting": ["W–H 2.45 Å, order 0.67", "H–N 1.08 Å, order 0.73"], "forming": ["W–N 2.21 Å, order 0.49; summed over that group's 2 donor atoms, 0.52", "H–H 1.44 Å, order 0.32"], "other_bonds_between_the_two": ["W–H 2.45 Å, order 0.13"], "charge_on_the_first_reactants_atoms_e": -0.11, "structure_Å": "W 0.00 0.00 0.00; C 0.55 1.54 -1.56; H 0.52 2.61 -1.36; C -0.31 0.84 -2.51; H -1.26 1.21 -2.90; C 0.15 -0.45 -2.65; H -0.37 -1.27 -3.14; C 1.32 -0.59 -1.80; H 1.97 -1.47 -1.79; C 1.67 0.68 -1.26; H 2.62 0.98 -0.81; C 1.33 -0.90 1.52; H 2.36 -0.60 1.69; C 0.16 -0.38 2.20; H 0.16 0.42 2.93; C -0.97 -1.19 1.84; H -1.99 -1.00 2.14; C -0.54 -2.16 0.93; H -1.19 -2.85 0.39; C 0.86 -1.99 0.71; H 1.48 -2.63 0.09; H 0.66 1.33 0.78; H -2.08 -0.92 -0.91; N -2.24 1.60 1.57; H -3.07 2.17 1.49; H -1.46 2.19 1.85; N -1.92 1.05 0.29; H -2.45 0.17 -0.06; H -2.01 1.74 -0.45"}]}], "rates": {"°C": [100, 200, 300, 400], "log10_rate_constant_cm3_per_molecule_and_s": {"ωB97M-V": [-50.1, -42.5, -37.5, -33.9], "PW6B95-D3(BJ)": [-49.7, -42.1, -37.2, -33.7], "PBE0-D3(BJ)": [-49.0, -41.6, -36.8, -33.3], "r²SCAN-D4": [-47.5, -40.4, -35.8, -32.5], "range": [2.6, 2.1, 1.7, 1.4]}, "ωB97M-V_log10_chance_per_collision": [-40.7, -33.1, -28.2, -24.6], "ωB97M-V_limited_at_300_°C_by": "a saddle", "ωB97M-V_tunnelling_factor_at_the_highest_saddle": [1.3, 1.2, 1.1, 1.1]}, "run_times": ["search over shapes, conformers and spins, with the learned potential OrbMol-v2, 3 runs (2 to 23 atoms): 12 to 240 s each on 4 vCPUs (AMD EPYC, Intel Xeon).", "ωB97X-D3(BJ) relaxations and vibrations, and single points in four functionals, in PySCF (23 atoms): 2,770 s on 8 vCPUs (Intel Xeon).", "ωB97X-D3(BJ) relaxations and vibrations, and single points in four functionals, in PySCF, 2 runs (2 to 6 atoms): 8 to 35 s each on 4 vCPUs (AMD EPYC).", "search over shapes, conformers and spins, with the learned potential OrbMol-v2 (27 atoms): 285 s on 16 vCPUs (AMD EPYC).", "ωB97X-D3(BJ) relaxations and vibrations, and single points in four functionals, in PySCF, 2 runs (27 atoms): 3,052 to 5,247 s each on 16 vCPUs (AMD EPYC).", "search for a reaction's path, with the learned potential OrbMol-v2, 2 runs (29 atoms): 1,327 to 2,430 s each on 16 vCPUs (AMD EPYC, Intel Xeon).", "ωB97X-D3(BJ) saddle search and vibrations, and single points in four functionals, in PySCF (29 atoms): 5,784 s on 16 vCPUs (AMD EPYC)."]}